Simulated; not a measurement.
{"material": "amorphous Si₅₃Al₄₇ oxide", "family": "silicate, aluminate and oxynitride glasses", "design": {"Al": 47, "Mg": 0, "Sr": 0, "La": 0, "Y": 0, "Sc": 0, "Ta": 0, "Ti": 0, "nitrogen": 0}, "nominal_atomic_percent": {"Si": 19.17, "Al": 17.0, "O": 63.83}, "method": "One small cell of this glass, which a learned potential quenched from the melt. r²SCAN in the DFT code relaxed the atoms without spin, in a cell whose volume the potential had set, and HSE06 was run on the result. A gap lies between a cell's highest filled and lowest empty levels at Γ, so tail and defect states count. The formation energy is from the elements' crystals and O₂ and N₂ molecules, with no correction. The quench is many orders of magnitude faster than any real melt's, and the glass has no hydrogen or pores, so a deposited film may be denser or lighter. This composition may crystallise or unmix when it is really melted.", "check_against_measurements": "None of these values has been checked against measurements.", "atoms_in_the_cell": {"Al": 14, "O": 53, "Si": 16}, "shows_crystalline_order": false, "formation_energy_ev_per_atom": -2.944, "r2scan_gap_ev": 4.277, "hse06_gap_ev": 5.384, "relaxation": {"converged": true, "steps": 6, "energy_change_ev": -0.112, "largest_force_left_ev_per_angstrom": 0.035}, "structure_from_the_learned_potential": {"cubic_cell_side_angstrom": 10.41, "positions_angstrom": {"Al": [[1.109, 3.833, 2.67], [3.708, 0.377, 2.982], [0.952, 4.001, 9.517], [3.979, 0.511, 10.156], [4.638, 2.705, 2.11], [10.2, 1.986, 0.592], [1.099, 7.092, 3.264], [5.775, 6.199, 4.746], [7.124, 10.256, 8.699], [3.858, 3.163, 4.794], [7.795, 7.9, 7.543], [3.664, 5.106, 0.08], [3.37, 4.273, 7.539], [3.471, 5.257, 3.176]], "O": [[3.996, 4.323, 1.658], [7.915, 1.336, 8.349], [8.718, 2.567, 1.25], [7.22, 8.39, 2.991], [3.655, 1.189, 8.631], [0.595, 1.552, 2.185], [5.023, 6.729, 3.157], [4.779, 0.224, 6.336], [10.26, 0.549, 7.399], [4.39, 1.851, 3.733], [8.87, 8.633, 0.973], [1.422, 7.027, 7.064], [2.58, 3.563, 3.68], [1.866, 4.473, 6.698], [9.856, 5.491, 6.075], [0.704, 8.409, 9.862], [10.033, 0.351, 10.316], [5.259, 5.268, 9.846], [9.257, 2.666, 6.397], [4.609, 4.772, 4.562], [1.524, 8.162, 1.914], [2.235, 1.078, 6.392], [0.272, 5.297, 8.625], [1.752, 5.566, 2.647], [10.291, 3.624, 3.92], [2.117, 10.371, 3.504], [7.599, 0.342, 2.073], [7.491, 5.858, 4.786], [5.568, 7.784, 5.538], [3.327, 9.162, 0.003], [4.665, 5.418, 7.343], [0.141, 1.095, 4.803], [3.473, 8.574, 6.716], [6.474, 9.191, 7.404], [9.875, 6.928, 3.854], [0.844, 3.577, 0.828], [2.314, 7.292, 4.556], [10.253, 2.612, 9.05], [7.059, 6.463, 8.155], [8.198, 2.085, 3.93], [4.741, 9.43, 2.952], [2.769, 6.625, 0.119], [2.773, 4.101, 9.255], [5.594, 10.052, 9.792], [4.883, 7.63, 8.822], [1.069, 9.23, 5.802], [5.605, 7.921, 0.968], [6.319, 2.682, 2.072], [8.501, 9.021, 8.898], [4.017, 2.804, 6.564], [3.871, 1.261, 1.309], [8.702, 7.81, 6.119], [9.777, 9.713, 3.163]], "Si": [[1.979, 7.984, 0.401], [7.715, 1.97, 2.328], [0.843, 0.336, 6.175], [5.051, 8.979, 6.462], [0.601, 0.372, 3.253], [3.703, 1.226, 7.036], [9.699, 9.22, 10.107], [8.954, 6.523, 5.14], [9.503, 2.549, 4.776], [5.633, 8.158, 2.597], [0.705, 5.564, 7.089], [4.887, 8.538, 10.118], [5.542, 6.114, 8.523], [9.372, 1.857, 7.848], [2.125, 7.992, 5.991], [8.384, 9.355, 2.351]]}}, "structure_relaxed_by_dft": {"cubic_cell_side_angstrom": 10.41, "positions_angstrom": {"Al": [[1.073, 3.792, 2.69], [3.714, 0.354, 2.983], [0.919, 4.024, 9.515], [3.992, 0.475, 10.155], [4.64, 2.694, 2.103], [10.192, 2.013, 0.612], [1.097, 7.091, 3.276], [5.797, 6.194, 4.735], [7.131, 10.246, 8.702], [3.853, 3.15, 4.791], [7.813, 7.882, 7.555], [3.672, 5.081, 0.067], [3.347, 4.286, 7.529], [3.437, 5.201, 3.176]], "O": [[3.971, 4.297, 1.649], [7.9, 1.339, 8.368], [8.708, 2.597, 1.233], [7.231, 8.41, 2.985], [3.676, 1.177, 8.636], [0.588, 1.635, 2.234], [5.063, 6.727, 3.158], [4.812, 0.232, 6.331], [10.234, 0.571, 7.396], [4.397, 1.834, 3.729], [8.902, 8.629, 0.986], [1.466, 7.02, 7.09], [2.568, 3.541, 3.685], [1.859, 4.48, 6.677], [9.87, 5.534, 6.072], [0.711, 8.399, 9.849], [10.072, 0.352, 10.373], [5.27, 5.229, 9.837], [9.206, 2.681, 6.393], [4.604, 4.761, 4.543], [1.525, 8.148, 1.904], [2.238, 1.047, 6.42], [0.265, 5.319, 8.616], [1.739, 5.554, 2.664], [10.267, 3.657, 3.964], [2.105, 10.382, 3.491], [7.61, 0.351, 2.02], [7.507, 5.875, 4.796], [5.575, 7.79, 5.533], [3.34, 9.14, 10.408], [4.662, 5.411, 7.333], [0.156, 1.122, 4.819], [3.477, 8.618, 6.716], [6.472, 9.174, 7.424], [9.876, 6.964, 3.864], [0.834, 3.585, 0.819], [2.311, 7.327, 4.568], [10.215, 2.635, 9.039], [7.065, 6.44, 8.128], [8.205, 2.07, 3.903], [4.741, 9.408, 2.937], [2.779, 6.609, 0.105], [2.757, 4.096, 9.24], [5.599, 10.021, 9.792], [4.882, 7.593, 8.819], [1.041, 9.221, 5.835], [5.611, 7.902, 0.963], [6.315, 2.678, 2.058], [8.512, 9.031, 8.914], [4.004, 2.792, 6.564], [3.872, 1.244, 1.299], [8.71, 7.835, 6.126], [9.776, 9.774, 3.139]], "Si": [[1.972, 7.962, 0.395], [7.718, 1.976, 2.302], [0.826, 0.333, 6.181], [5.062, 8.977, 6.46], [0.591, 0.419, 3.265], [3.716, 1.212, 7.032], [9.722, 9.229, 10.127], [8.958, 6.553, 5.142], [9.471, 2.567, 4.779], [5.656, 8.145, 2.59], [0.708, 5.575, 7.085], [4.893, 8.499, 10.108], [5.556, 6.078, 8.513], [9.343, 1.878, 7.846], [2.129, 8.002, 6.013], [8.389, 9.374, 2.337]]}}, "run_times": ["a learned potential's quench at 7 K/ps in LAMMPS, 4 melts to a run, 4 runs (398 to 401 atoms): 3,450 to 4,175 s each on 4 vCPUs (AMD EPYC).", "a learned potential's quench of 6 small cells in LAMMPS (80 atoms): 237 s on 4 vCPUs (AMD EPYC).", "r²SCAN relaxation, 6 runs (80 to 83 atoms): 13 to 24 s each on 16 vCPUs (AMD EPYC, Intel Xeon).", "r²SCAN single point, 6 runs (80 to 83 atoms): 5 to 9 s each on 16 vCPUs (AMD EPYC, Intel Xeon).", "HSE06 single point, 6 runs (80 to 83 atoms): 13 to 21 s each on 16 vCPUs (AMD EPYC, Intel Xeon)."]}